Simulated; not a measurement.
{"formula": "BaAgPoF", "space_group": "P4/nmm", "property": "band gap", "method": {"name": "HSE06, without phonons or spin–orbit coupling, but for the values that name the coupling", "program": "dft", "known_error": "We have no test against measurement on compounds of Po or At, and in our tests on 56 of Tl, Pb or Bi, HSE06 without spin–orbit coupling missed the measured gap by 0.5 eV on average, and was usually too wide."}, "notes": ["The change that spin–orbit coupling makes to the gap is from HSE06 made self-consistent with it.", "In our tests on 16 gaps under 4 eV, HSE06 with the coupling was 0.2 eV narrower than measured on average, and it can be 1 eV narrower in an ionic crystal.", "The remaining notes are on the crystal's structure and ground state.", "Nearly all the compounds of Po from which the hull is built are copies of like elements' compounds, so a missing competing phase is likelier than usual."], "structure": {"origin_choice": 2, "cell": {"a": 4.608, "c": 9.649}, "sites": [["Ba", "2c", 0.25, 0.25, 0.3592], ["Ag", "2a", 0.75, 0.25, 0], ["Po", "2c", 0.25, 0.25, 0.8077], ["F", "2b", 0.75, 0.25, 0.5]], "relaxed_in": "r²SCAN+rVV10", "starting_structure": "a guess, made by putting other elements into another crystal's structure, with its cell estimated from like compounds, by learned potentials and a fit to DFT's volumes"}, "values": {"band_gap_eV": 1.68, "gap_type": "direct", "valence_top_at": "Γ", "conduction_bottom_at": "Γ", "least_direct_gap_eV": 1.68, "band_gap_with_spin_orbit_eV": 1.01, "least_direct_gap_with_spin_orbit_eV": 1.01}, "ground_state": {"method": "r²SCAN+rVV10", "program": "dft", "energy_above_hull_meV_per_atom": 0, "band_gap_eV": 1.35, "band_gap_with_spin_orbit_eV": 0.77, "magnetic_order": "none"}, "run_times": {"this_property": ["HSE06 single point, 2 runs (8 atoms): 18 s (16 k-points) and 27 s (64 k-points) on 16 vCPUs (Intel Xeon).", "HSE06+SOC single point (8 atoms, 16 k-points): 2.0 min on 16 vCPUs (Intel Xeon).", "Together these used 44 vCPU-minutes."]}}